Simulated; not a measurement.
{"formula": "ScPtAl4Ge2", "space_group": "R-3m", "property": "plasma frequency and Fermi velocity", "method": {"name": "r²SCAN", "program": "The DFT code and BoltzTraP2 26.3.1", "known_error": "In our tests on 28 metals, its plasma frequencies missed the measured ones by 13% in the median and were mostly too high, most of all in the magnets Fe and FeSn, at 1.7 and 2.6 times the measured."}, "notes": ["BoltzTraP2 interpolated the bands from 169 irreducible k-points. The sums over the Fermi surface are at 300 K, without spin–orbit coupling. The plasma frequency is Drude's, unscreened. All electrons are taken to have one mean free path λ, which isn't calculated. Correlations that make electrons heavier are left out."], "values": {"plasma_frequency_eV": 3.9, "rms_fermi_velocity_1e5_m_per_s": 7.2, "resistivity_times_mean_free_path_1e-16_ohm_m2": 25.3, "lowest_plasma_frequency_eV": 2.7, "highest_plasma_frequency_eV": 4.38, "resistivity_times_mean_free_path_along_best_axis_1e-16_ohm_m2": 19.3, "resistivity_times_mean_free_path_along_worst_axis_1e-16_ohm_m2": 65.8}, "structure": {"cell": {"a": 4.114, "c": 30.373}, "sites": [["Sc", "3a", 0, 0, 0], ["Pt", "3b", 0, 0, 0.5], ["Al", "6c", 0, 0, 0.1929], ["Al", "6c", 0, 0, 0.4171], ["Ge", "6c", 0, 0, 0.2818]], "relaxed_in": "r²SCAN", "starting_structure": "a guess, made by putting other elements into another crystal's structure, and relaxing or resizing it with learned potentials"}, "ground_state": {"method": "r²SCAN", "program": "dft", "energy_above_hull_meV_per_atom": 0, "magnetic_order": "none"}, "notes_on_the_results": {"notes": ["The plasma frequency is 4.38 eV in the ab plane and 2.70 along c, with a root mean square of 3.90. On their own k-mesh, these sums have 0.21 states per eV and atom at the Fermi level.", "The resistivity times λ is 19.3 × 10⁻¹⁶ Ω m² in the ab plane and 65.8 along c, with a harmonic mean of 25.3."]}, "run_times": {"this_property": ["r²SCAN single point with band energies (8 atoms, 392 k-points, bands at 66 k-points): 13 s on 4 vCPUs (AMD EPYC).", "r²SCAN single point with band energies, 2 runs (8 atoms, 392 k-points): 9 s (bands at 169 k-points) and 12 s (bands at 320 k-points) on 16 vCPUs (AMD EPYC).", "BoltzTraP2, band interpolation and Boltzmann transport, 2 runs (8 atoms): 12 s (5 bands, 66 irreducible k-points) and 12 s (6 bands, 169 irreducible k-points) on 4 vCPUs (AMD EPYC).", "Together these used 8.1 vCPU-minutes."]}}